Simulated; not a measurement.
{"formula": "GePO3F", "space_group": "P2_1/c", "property": "dielectric response", "method": {"name": "r²SCAN perturbation theory for the field, and r²SCAN+rVV10 finite displacements for the vibrations, at 0 K", "program": "dft", "known_error": "In our tests against measurements, in r²SCAN, electronic permittivities of main-group and closed-shell compounds were typically 4% too high (65 crystals), and static ones under 20 were 4% off (85, mostly measured at room temperature)."}, "notes": ["The indices and the reflectance, at normal incidence, hold well below the gap and above the vibrations, and the polarisability is by Clausius and Mossotti's relation. A single permittivity is a mean over directions, and the single index and the reflectance follow from the mean electronic permittivity. The principal indices are listed lowest first, and the birefringence is their spread.", "Tensors have x along a and y in the plane of a and b, and a Born tensor is that of the atom at its site's listed position, with a row for each direction of the field. An element's sites are numbered in the structure's order.", "The listed frequencies are harmonic, at Γ and transverse, with each degenerate set given once. Stability away from Γ wasn't calculated.", "The remaining notes are on the crystal's structure and ground state.", "The gap in r²SCAN+rVV10 is typically 20 to 30% too narrow, by our tests."], "structure": {"cell": {"a": 4.5, "b": 12.411, "c": 6.158, "beta": 100.85}, "sites": [["Ge", "4e", -0.0003, 0.133, 0.2981], ["P", "4e", 0.4044, 0.6485, 0.8403], ["O", "4e", 0.2135, 0.7317, 0.6985], ["O", "4e", 0.2344, 0.5812, 0.9838], ["O", "4e", 0.2976, 0.1944, 0.5375], ["F", "4e", 0.4883, 0.5675, 0.6695]], "relaxed_in": "r²SCAN+rVV10", "starting_structure": "a guess, made by putting other elements into another crystal's structure, and relaxing or resizing it with learned potentials"}, "values": {"static_permittivity": 6.06, "electronic_permittivity": 2.81, "ionic_permittivity": 3.25, "refractive_index": 1.68, "principal_refractive_indices": [1.646, 1.663, 1.722], "birefringence": 0.076, "reflectance_below_the_gap": 0.064, "electronic_polarisability_Å3_per_formula_unit": 7.59, "static_permittivity_tensor": [[7.13, 0, 0.42], [0, 5.19, 0], [0.42, 0, 5.87]], "electronic_permittivity_tensor": [[2.91, 0, 0.11], [0, 2.76, 0], [0.11, 0, 2.77]], "born_charges_e": [{"site": "Ge", "mean": 2.56, "tensor": [[2.66, -0.04, 0.02], [-0.21, 2.5, -0.16], [0.02, -0.39, 2.51]]}, {"site": "P", "mean": 3.84, "tensor": [[4.34, 0.6, 0.42], [-0.33, 3.42, -0.62], [0.47, -0.5, 3.76]]}, {"site": "O1", "mean": -1.84, "tensor": [[-1.59, 0.9, -0.32], [0.98, -2.4, 0.63], [-0.57, 0.95, -1.54]]}, {"site": "O2", "mean": -1.78, "tensor": [[-2.12, -0.38, 0.99], [-0.07, -1.48, -0.05], [0.84, 0.2, -1.74]]}, {"site": "O3", "mean": -1.76, "tensor": [[-2.43, 0.14, -1.29], [-0.01, -0.97, -0.32], [-0.93, -0.28, -1.89]]}, {"site": "F", "mean": -1.01, "tensor": [[-0.87, 0.18, 0.17], [0.35, -1.08, -0.35], [0.16, -0.28, -1.09]]}], "infrared_active_frequencies_cm-1": [75, 77, 112, 122, 133, 155, 163, 192, 192, 217, 226, 239, 242, 261, 311, 403, 410, 429, 477, 489, 509, 544, 550, 571, 592, 868, 884, 1020, 1027, 1058, 1066, 1104, 1146], "permittivity_that_each_adds": [0.14, 0.07, 0.0, 0.02, 0.02, 0.34, 0.0, 0.44, 0.05, 0.04, 0.22, 0.34, 0.48, 0.0, 0.08, 0.0, 0.06, 0.06, 0.0, 0.12, 0.02, 0.02, 0.08, 0.02, 0.02, 0.04, 0.03, 0.01, 0.11, 0.04, 0.24, 0.06, 0.07], "other_optical_frequencies_cm-1": [42, 52, 60, 89, 96, 116, 126, 133, 151, 182, 192, 205, 215, 221, 242, 261, 276, 309, 401, 409, 428, 461, 490, 514, 541, 568, 588, 597, 886, 887, 1023, 1026, 1064, 1069, 1100, 1205], "highest_polar_longitudinal_frequency_cm-1": 1217}, "ground_state": {"method": "r²SCAN+rVV10", "program": "dft", "energy_above_hull_meV_per_atom": 0, "magnetic_order": "none"}, "notes_on_the_results": {"notes": ["Light that passes straight through the layers has indices of 1.646 and 1.722, which differ by 0.076.", "For a field straight across the layers the static permittivity is 5.19. Of the 3.25 that the ions add to the mean permittivity, 0.48 comes from the vibration at 242 cm⁻¹ (kinetic energy 34% O, 28% F, 21% P and 18% Ge), 0.44 from that at 192 cm⁻¹ (41% Ge, 40% F and 18% O) and 0.34 from that at 155 cm⁻¹ (59% O, 25% Ge and 11% P). The lowest vibration that adds 0.1 or more is at 75 cm⁻¹ (47% Ge, 30% O and 18% F), and adds 0.14. The polar vibrations' mean frequency, weighted by what each adds and taken over inverse squares, is 190 cm⁻¹.", "The lowest optical vibration's kinetic energy is 46% Ge, 31% O and 16% P, and the highest one's 61% O and 39% P.", "The structure's symmetry forbids piezoelectricity."]}, "run_times": {"this_property": ["r²SCAN+rVV10 finite-difference Γ-point phonons with their ground state (24 atoms, 30 k-points): 2.3 min on 16 vCPUs (AMD EPYC).", "r²SCAN DFPT permittivity and Born charges with their ground state (24 atoms, 30 k-points, further k-points of its own for the field's response): 19 s on 16 vCPUs (AMD EPYC).", "Together these used 42 vCPU-minutes."]}}